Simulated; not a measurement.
{"series": "Thermal ALD from Rh(acac)(cod) and B2H6", "what_changes": "the film or its face", "about": "These values are gathered from the members' own records, and the series may have further members that aren't given here. A pair of members is compared in the methods that have both. The methods disagree on it if two put it in opposite orders, each by more than any stated margin, and it's otherwise too close to tell if one is within that margin. Signs are counted likewise. A percentage is null where the mean size is within the margin. Agreement between methods doesn't show that they're right.", "quantities": [{"quantity": "the lowest temperature at which one dose of the precursor by itself leaves a C atom a nm² in broken ligands, in K", "methods_and_checks": ["Our own mean-field simulations of thermal ALD on one face of the film, every 25 °C from 50 to 650 °C, with rate constants from plane-wave DFT: rev-vdW-DF2's structures and vibrations, and each functional's single points. Doses are 10 Pa of the precursor for 2 s and 100 Pa of each co-reactant for 10 s. optB88-vdW is close kin to rev-vdW-DF2, and RPBE has no dispersion, which can give a molecule a false barrier to landing. The model has only the film's own surface and buries free carbon only where a quantity says so, so it can miss the decomposition that ends a real window. It assumes that by-products never return, so that an uphill cycle can run, that a dose of Si or B limits itself, and that just one layer of a compound film can react in a cycle, and mixes freely. It also assumes that H and a co-reactant's own species don't crowd the precursor's, though in DFT's layers they do. Many windows rest on that, so a note gives rev-vdW-DF2's value with shared crowding where it differs. Each cycle has its own list of steps, whose choice can change a carbon-bearing precursor's growth hundreds of times, and decide whether there is any. A full layer can jam, since a step's products need their whole size in it, which can give a false lack of growth. Growth can be very sensitive to those sizes: making one residue 7% smaller cut one cycle's a hundredfold, and giving fragments that differ only in H their own sizes, in place of one, moved some onsets by over 200 K, in several functionals alike. Growth counts as the film's where it's near its composition, the precursor doesn't go on depositing with its residues, and no one foreign solid stays favoured, with over one atom a nm² of its foreign elements on the face, through all the doses (in unlimited growth, the precursor's) of the last cycle, or of most of the last ones where they swing. One usually is after some dose, so a real film may be impure. Growth doesn't count as self-limited where a longer dose of the precursor, or of a co-reactant with Al or Zn, was found to raise the deposit steeply, to several layers. All four functionals put every checked deposition from a halide, a carbonyl or RuO4 too far uphill, by about half of its enthalpy's mean size, so a lack of growth, or etching, may be false even where they agree. This model missed our pass mark against published processes (70% of each outcome right, and temperatures within 50 K, better than guessing their median and 75% in order). So did an earlier version, whose cases guided its changes. It ran at its own doses, on flat faces, and is fitted to no case, but wasn't built blind to any. Growth counted, self-limited or not, at any temperature that the paper tried, unless one foreign solid stayed favoured. The figures are rev-vdW-DF2's. Its new cases are too few for a pass. Of 6 processes that grew the metal, it grew it in 3, but all of those are just old cases with one more dose. In 6 that grew an oxide or a nitride, it grew no metal, but nothing else either. For 7 precursors, its temperatures of decomposition were a mean 219 K from the published ones (42% of the absolute temperature; +162 K with its sign), or 120 K (23%; +40 K) if their carbon can become graphite, against 85 K for guessing their median. Many of the published ones are only upper bounds, and one is disputed. On the old cases, which are no test of the changes, it grew the metal in 19 of the 24 that did (RPBE in 4, and rev-vdW-DF2 in 2 if every adsorbate crowds every other), and wrongly in 3 of the 11 that didn't. It was off by 78 K (16%; +58 K) in 18 lowest reported temperatures of growth, against 47 K for guessing, and by 267 K (50%; +255 K) in 8 of decomposition, or 126 K (24%; +37 K) with graphite, against 86 K. Temperatures outside 50 to 650 °C count as those ends, and without graphite 9 of the 15 precursors didn't decompose below 650 °C. Most of the processes that grew the metal burn the ligands of Ru, Rh or Ir, and none confirms the model's growth from a chloride, or of a silicide or an aluminide. The model also missed our pass mark on published processes for Co, Cu, Ni, Pt, W and four nitrides, with no silicide or aluminide among them. They were listed beforehand, but the model was then changed after runs on closely related cycles, and a few weren't calculated. In rev-vdW-DF2 it grew the metal in 13 of 15 that did (7 if every adsorbate crowds every other, and 4 in RPBE), though two of those were only a Cu precursor's own decomposition. The count stayed at 13 until more of nitrogen's steps were added, which made it 14, but that came after these results had been seen, so the gain is no test. It grew the metal in just 2 of 12 more that had been set aside as poorer tests. It grew a conducting nitride in 2 of 10 that did, and only from 450 °C. Of 28 that gave an oxide, another nitride or nothing, it wrongly grew the conductor in 11 (4 with that crowding), and nothing in 14. With O₂ or O₃ as the only co-reactant, all 12 processes of Co, Cu, Ni and W really gave oxides, but it gave the metal in 7. It was off by a mean 122 K (23% of the absolute temperature; +89 K with its sign) in 11 lowest reported temperatures of growth, most of all on the nitrides, against 79 K for guessing their median. In 11 temperatures of decomposition, many only bounds and none on Cu or Ni, it was off by 264 K (51%; +264 K), or 135 K (26%; +84 K) with graphite, against 66 K. Those figures count as 650 °C the 2 that didn't grow below that, and the 7 that didn't decompose (1 with graphite)."], "members": [{"member": "Rh(100)", "note": "None up to 923 K in RPBE. Perhaps lower in rev-vdW-DF2, r²SCAN+rVV10 and optB88-vdW. The precursor's carbon has no sink in the model's main runs, so any that stays shuts the face, and limits the growth by assumption. A lack of deposition by the precursor alone, or a window's upper end, is therefore no sign that it's stable. In the other limit, if its carbon can also become graphite with no barrier, which may be too easy, the precursor alone first goes on depositing at 275 °C in rev-vdW-DF2. Only bare C atoms and chains become graphite, so any other fragments can jam the face, and delay that by over 100 K. Near or below the simulated amounts of C*, DFT's layers rebuild the face or react, so their saturation is unsure, and a real face may go on reacting.", "rev-vdW-DF2": 323.0, "r²SCAN+rVV10": 323.0, "optB88-vdW": 323.0}, {"member": "Rh(111)", "note": "None up to 923 K in RPBE. Perhaps lower in rev-vdW-DF2, r²SCAN+rVV10 and optB88-vdW. The precursor's carbon has no sink in the model's main runs, so any that stays shuts the face, and limits the growth by assumption. A lack of deposition by the precursor alone, or a window's upper end, is therefore no sign that it's stable. In the other limit, if its carbon can also become graphite with no barrier, which may be too easy, the precursor alone first goes on depositing at 375 °C in rev-vdW-DF2. Only bare C atoms and chains become graphite, so any other fragments can jam the face, and delay that by over 100 K.", "rev-vdW-DF2": 323.0, "r²SCAN+rVV10": 323.0, "optB88-vdW": 323.0}, {"member": "Rh(211)", "note": "Perhaps lower in rev-vdW-DF2, r²SCAN+rVV10, optB88-vdW and RPBE. In the model all sites are alike, and each fragment and top has the best place that was found, so on this face every site can act as the step's edge, and the terraces have no paths of their own. As the precursor lands, a ligand already lets go of much of its hold on the metal, so its binding includes that, and its first barriers aren't those of the whole molecule. Whether a search finds such a form is partly chance, and can make similar precursors' binding differ by over 2 eV. The precursor's carbon has no sink in the model's main runs, so any that stays shuts the face, and limits the growth by assumption. A lack of deposition by the precursor alone, or a window's upper end, is therefore no sign that it's stable. In the other limit, if its carbon can also become graphite with no barrier, which may be too easy, the precursor alone first goes on depositing at 275 °C in rev-vdW-DF2. Only bare C atoms and chains become graphite, so any other fragments can jam the face, and delay that by over 100 K. Near or below the simulated amounts of C*, DFT's layers rebuild the face or react, so their saturation is unsure, and a real face may go on reacting.", "rev-vdW-DF2": 323.0, "r²SCAN+rVV10": 323.0, "optB88-vdW": 323.0, "RPBE": 323.0}], "agreement": {"margin": 25.0, "all methods but RPBE": {"on_each_member's_sign": {"agree": 3, "disagree": 0}, "on_each_pair's_order": {"agree": 0, "disagree": 0, "too_close_to_tell": 3}}, "all methods": {"on_each_member's_sign": {"agree": 3, "disagree": 0}, "on_each_pair's_order": {"agree": 0, "disagree": 0, "too_close_to_tell": 3}}, "r²SCAN+rVV10 against rev-vdW-DF2": {"on_each_member's_sign": {"agree": 3, "disagree": 0}, "on_each_pair's_order": {"agree": 0, "disagree": 0, "too_close_to_tell": 3}, "mean_difference": 0.0, "mean_absolute_difference_as_percent_of_the_mean_size": 0.0, "mean_absolute_difference_in_changes_between_members_as_percent_of_their_mean_size": null}, "optB88-vdW against rev-vdW-DF2": {"on_each_member's_sign": {"agree": 3, "disagree": 0}, "on_each_pair's_order": {"agree": 0, "disagree": 0, "too_close_to_tell": 3}, "mean_difference": 0.0, "mean_absolute_difference_as_percent_of_the_mean_size": 0.0, "mean_absolute_difference_in_changes_between_members_as_percent_of_their_mean_size": null}}}, {"quantity": "the lowest temperature at which the precursor by itself goes on depositing if its carbon can also become graphite with no barrier, in K", "methods_and_checks": ["Our own mean-field simulations of thermal ALD on one face of the film, every 25 °C from 50 to 650 °C, with rate constants from plane-wave DFT: rev-vdW-DF2's structures and vibrations, and each functional's single points. Doses are 10 Pa of the precursor for 2 s and 100 Pa of each co-reactant for 10 s. optB88-vdW is close kin to rev-vdW-DF2, and RPBE has no dispersion, which can give a molecule a false barrier to landing. The model has only the film's own surface and buries free carbon only where a quantity says so, so it can miss the decomposition that ends a real window. It assumes that by-products never return, so that an uphill cycle can run, that a dose of Si or B limits itself, and that just one layer of a compound film can react in a cycle, and mixes freely. It also assumes that H and a co-reactant's own species don't crowd the precursor's, though in DFT's layers they do. Many windows rest on that, so a note gives rev-vdW-DF2's value with shared crowding where it differs. Each cycle has its own list of steps, whose choice can change a carbon-bearing precursor's growth hundreds of times, and decide whether there is any. A full layer can jam, since a step's products need their whole size in it, which can give a false lack of growth. Growth can be very sensitive to those sizes: making one residue 7% smaller cut one cycle's a hundredfold, and giving fragments that differ only in H their own sizes, in place of one, moved some onsets by over 200 K, in several functionals alike. Growth counts as the film's where it's near its composition, the precursor doesn't go on depositing with its residues, and no one foreign solid stays favoured, with over one atom a nm² of its foreign elements on the face, through all the doses (in unlimited growth, the precursor's) of the last cycle, or of most of the last ones where they swing. One usually is after some dose, so a real film may be impure. Growth doesn't count as self-limited where a longer dose of the precursor, or of a co-reactant with Al or Zn, was found to raise the deposit steeply, to several layers. All four functionals put every checked deposition from a halide, a carbonyl or RuO4 too far uphill, by about half of its enthalpy's mean size, so a lack of growth, or etching, may be false even where they agree. This model missed our pass mark against published processes (70% of each outcome right, and temperatures within 50 K, better than guessing their median and 75% in order). So did an earlier version, whose cases guided its changes. It ran at its own doses, on flat faces, and is fitted to no case, but wasn't built blind to any. Growth counted, self-limited or not, at any temperature that the paper tried, unless one foreign solid stayed favoured. The figures are rev-vdW-DF2's. Its new cases are too few for a pass. Of 6 processes that grew the metal, it grew it in 3, but all of those are just old cases with one more dose. In 6 that grew an oxide or a nitride, it grew no metal, but nothing else either. For 7 precursors, its temperatures of decomposition were a mean 219 K from the published ones (42% of the absolute temperature; +162 K with its sign), or 120 K (23%; +40 K) if their carbon can become graphite, against 85 K for guessing their median. Many of the published ones are only upper bounds, and one is disputed. On the old cases, which are no test of the changes, it grew the metal in 19 of the 24 that did (RPBE in 4, and rev-vdW-DF2 in 2 if every adsorbate crowds every other), and wrongly in 3 of the 11 that didn't. It was off by 78 K (16%; +58 K) in 18 lowest reported temperatures of growth, against 47 K for guessing, and by 267 K (50%; +255 K) in 8 of decomposition, or 126 K (24%; +37 K) with graphite, against 86 K. Temperatures outside 50 to 650 °C count as those ends, and without graphite 9 of the 15 precursors didn't decompose below 650 °C. Most of the processes that grew the metal burn the ligands of Ru, Rh or Ir, and none confirms the model's growth from a chloride, or of a silicide or an aluminide. The model also missed our pass mark on published processes for Co, Cu, Ni, Pt, W and four nitrides, with no silicide or aluminide among them. They were listed beforehand, but the model was then changed after runs on closely related cycles, and a few weren't calculated. In rev-vdW-DF2 it grew the metal in 13 of 15 that did (7 if every adsorbate crowds every other, and 4 in RPBE), though two of those were only a Cu precursor's own decomposition. The count stayed at 13 until more of nitrogen's steps were added, which made it 14, but that came after these results had been seen, so the gain is no test. It grew the metal in just 2 of 12 more that had been set aside as poorer tests. It grew a conducting nitride in 2 of 10 that did, and only from 450 °C. Of 28 that gave an oxide, another nitride or nothing, it wrongly grew the conductor in 11 (4 with that crowding), and nothing in 14. With O₂ or O₃ as the only co-reactant, all 12 processes of Co, Cu, Ni and W really gave oxides, but it gave the metal in 7. It was off by a mean 122 K (23% of the absolute temperature; +89 K with its sign) in 11 lowest reported temperatures of growth, most of all on the nitrides, against 79 K for guessing their median. In 11 temperatures of decomposition, many only bounds and none on Cu or Ni, it was off by 264 K (51%; +264 K), or 135 K (26%; +84 K) with graphite, against 66 K. Those figures count as 650 °C the 2 that didn't grow below that, and the 7 that didn't decompose (1 with graphite)."], "members": [{"member": "Rh(100)", "note": "No temperature can be given in RPBE. The precursor's carbon has no sink in the model's main runs, so any that stays shuts the face, and limits the growth by assumption. A lack of deposition by the precursor alone, or a window's upper end, is therefore no sign that it's stable. In the other limit, if its carbon can also become graphite with no barrier, which may be too easy, the precursor alone first goes on depositing at 275 °C in rev-vdW-DF2. Only bare C atoms and chains become graphite, so any other fragments can jam the face, and delay that by over 100 K. Near or below the simulated amounts of C*, DFT's layers rebuild the face or react, so their saturation is unsure, and a real face may go on reacting.", "rev-vdW-DF2": 548.0, "r²SCAN+rVV10": 598.0, "optB88-vdW": 548.0}, {"member": "Rh(111)", "note": "No temperature can be given in RPBE. The precursor's carbon has no sink in the model's main runs, so any that stays shuts the face, and limits the growth by assumption. A lack of deposition by the precursor alone, or a window's upper end, is therefore no sign that it's stable. In the other limit, if its carbon can also become graphite with no barrier, which may be too easy, the precursor alone first goes on depositing at 375 °C in rev-vdW-DF2. Only bare C atoms and chains become graphite, so any other fragments can jam the face, and delay that by over 100 K.", "rev-vdW-DF2": 648.0, "r²SCAN+rVV10": 673.0, "optB88-vdW": 723.0}, {"member": "Rh(211)", "note": "No temperature can be given in RPBE. In the model all sites are alike, and each fragment and top has the best place that was found, so on this face every site can act as the step's edge, and the terraces have no paths of their own. As the precursor lands, a ligand already lets go of much of its hold on the metal, so its binding includes that, and its first barriers aren't those of the whole molecule. Whether a search finds such a form is partly chance, and can make similar precursors' binding differ by over 2 eV. The precursor's carbon has no sink in the model's main runs, so any that stays shuts the face, and limits the growth by assumption. A lack of deposition by the precursor alone, or a window's upper end, is therefore no sign that it's stable. In the other limit, if its carbon can also become graphite with no barrier, which may be too easy, the precursor alone first goes on depositing at 275 °C in rev-vdW-DF2. Only bare C atoms and chains become graphite, so any other fragments can jam the face, and delay that by over 100 K. Near or below the simulated amounts of C*, DFT's layers rebuild the face or react, so their saturation is unsure, and a real face may go on reacting.", "rev-vdW-DF2": 548.0, "r²SCAN+rVV10": 623.0, "optB88-vdW": 523.0}], "agreement": {"margin": 25.0, "all methods": {"on_each_member's_sign": {"agree": 3, "disagree": 0}, "on_each_pair's_order": {"agree": 2, "disagree": 0, "too_close_to_tell": 1}}, "r²SCAN+rVV10 against rev-vdW-DF2": {"on_each_member's_sign": {"agree": 3, "disagree": 0}, "on_each_pair's_order": {"agree": 2, "disagree": 0, "too_close_to_tell": 1}, "mean_difference": 50.0, "mean_absolute_difference_as_percent_of_the_mean_size": 8.6, "mean_absolute_difference_in_changes_between_members_as_percent_of_their_mean_size": 50.0}, "optB88-vdW against rev-vdW-DF2": {"on_each_member's_sign": {"agree": 3, "disagree": 0}, "on_each_pair's_order": {"agree": 2, "disagree": 0, "too_close_to_tell": 1}, "mean_difference": 16.7, "mean_absolute_difference_as_percent_of_the_mean_size": 5.7, "mean_absolute_difference_in_changes_between_members_as_percent_of_their_mean_size": 100.0}}}, {"quantity": "the width of the film's window of self-limited growth up to 400 °C, in K (25 for each temperature in it)", "methods_and_checks": ["Our own mean-field simulations of thermal ALD on one face of the film, every 25 °C from 50 to 650 °C, with rate constants from plane-wave DFT: rev-vdW-DF2's structures and vibrations, and each functional's single points. Doses are 10 Pa of the precursor for 2 s and 100 Pa of each co-reactant for 10 s. optB88-vdW is close kin to rev-vdW-DF2, and RPBE has no dispersion, which can give a molecule a false barrier to landing. The model has only the film's own surface and buries free carbon only where a quantity says so, so it can miss the decomposition that ends a real window. It assumes that by-products never return, so that an uphill cycle can run, that a dose of Si or B limits itself, and that just one layer of a compound film can react in a cycle, and mixes freely. It also assumes that H and a co-reactant's own species don't crowd the precursor's, though in DFT's layers they do. Many windows rest on that, so a note gives rev-vdW-DF2's value with shared crowding where it differs. Each cycle has its own list of steps, whose choice can change a carbon-bearing precursor's growth hundreds of times, and decide whether there is any. A full layer can jam, since a step's products need their whole size in it, which can give a false lack of growth. Growth can be very sensitive to those sizes: making one residue 7% smaller cut one cycle's a hundredfold, and giving fragments that differ only in H their own sizes, in place of one, moved some onsets by over 200 K, in several functionals alike. Growth counts as the film's where it's near its composition, the precursor doesn't go on depositing with its residues, and no one foreign solid stays favoured, with over one atom a nm² of its foreign elements on the face, through all the doses (in unlimited growth, the precursor's) of the last cycle, or of most of the last ones where they swing. One usually is after some dose, so a real film may be impure. Growth doesn't count as self-limited where a longer dose of the precursor, or of a co-reactant with Al or Zn, was found to raise the deposit steeply, to several layers. All four functionals put every checked deposition from a halide, a carbonyl or RuO4 too far uphill, by about half of its enthalpy's mean size, so a lack of growth, or etching, may be false even where they agree. This model missed our pass mark against published processes (70% of each outcome right, and temperatures within 50 K, better than guessing their median and 75% in order). So did an earlier version, whose cases guided its changes. It ran at its own doses, on flat faces, and is fitted to no case, but wasn't built blind to any. Growth counted, self-limited or not, at any temperature that the paper tried, unless one foreign solid stayed favoured. The figures are rev-vdW-DF2's. Its new cases are too few for a pass. Of 6 processes that grew the metal, it grew it in 3, but all of those are just old cases with one more dose. In 6 that grew an oxide or a nitride, it grew no metal, but nothing else either. For 7 precursors, its temperatures of decomposition were a mean 219 K from the published ones (42% of the absolute temperature; +162 K with its sign), or 120 K (23%; +40 K) if their carbon can become graphite, against 85 K for guessing their median. Many of the published ones are only upper bounds, and one is disputed. On the old cases, which are no test of the changes, it grew the metal in 19 of the 24 that did (RPBE in 4, and rev-vdW-DF2 in 2 if every adsorbate crowds every other), and wrongly in 3 of the 11 that didn't. It was off by 78 K (16%; +58 K) in 18 lowest reported temperatures of growth, against 47 K for guessing, and by 267 K (50%; +255 K) in 8 of decomposition, or 126 K (24%; +37 K) with graphite, against 86 K. Temperatures outside 50 to 650 °C count as those ends, and without graphite 9 of the 15 precursors didn't decompose below 650 °C. Most of the processes that grew the metal burn the ligands of Ru, Rh or Ir, and none confirms the model's growth from a chloride, or of a silicide or an aluminide. The model also missed our pass mark on published processes for Co, Cu, Ni, Pt, W and four nitrides, with no silicide or aluminide among them. They were listed beforehand, but the model was then changed after runs on closely related cycles, and a few weren't calculated. In rev-vdW-DF2 it grew the metal in 13 of 15 that did (7 if every adsorbate crowds every other, and 4 in RPBE), though two of those were only a Cu precursor's own decomposition. The count stayed at 13 until more of nitrogen's steps were added, which made it 14, but that came after these results had been seen, so the gain is no test. It grew the metal in just 2 of 12 more that had been set aside as poorer tests. It grew a conducting nitride in 2 of 10 that did, and only from 450 °C. Of 28 that gave an oxide, another nitride or nothing, it wrongly grew the conductor in 11 (4 with that crowding), and nothing in 14. With O₂ or O₃ as the only co-reactant, all 12 processes of Co, Cu, Ni and W really gave oxides, but it gave the metal in 7. It was off by a mean 122 K (23% of the absolute temperature; +89 K with its sign) in 11 lowest reported temperatures of growth, most of all on the nitrides, against 79 K for guessing their median. In 11 temperatures of decomposition, many only bounds and none on Cu or Ni, it was off by 264 K (51%; +264 K), or 135 K (26%; +84 K) with graphite, against 66 K. Those figures count as 650 °C the 2 that didn't grow below that, and the 7 that didn't decompose (1 with graphite)."], "members": [{"member": "Rh(100)", "note": "The precursor's carbon has no sink in the model's main runs, so any that stays shuts the face, and limits the growth by assumption. A lack of deposition by the precursor alone, or a window's upper end, is therefore no sign that it's stable. In the other limit, if its carbon can also become graphite with no barrier, which may be too easy, the precursor alone first goes on depositing at 275 °C in rev-vdW-DF2. Only bare C atoms and chains become graphite, so any other fragments can jam the face, and delay that by over 100 K. Near or below the simulated amounts of B* and C*, DFT's layers rebuild the face or react, so their saturation is unsure, and a real face may go on reacting.", "rev-vdW-DF2": 0.0, "r²SCAN+rVV10": 0.0, "optB88-vdW": 0.0, "RPBE": 0.0}, {"member": "Rh(111)", "note": "The precursor's carbon has no sink in the model's main runs, so any that stays shuts the face, and limits the growth by assumption. A lack of deposition by the precursor alone, or a window's upper end, is therefore no sign that it's stable. In the other limit, if its carbon can also become graphite with no barrier, which may be too easy, the precursor alone first goes on depositing at 375 °C in rev-vdW-DF2. Only bare C atoms and chains become graphite, so any other fragments can jam the face, and delay that by over 100 K. Near or below the simulated amounts of B*, DFT's layers rebuild the face or react, so their saturation is unsure, and a real face may go on reacting.", "rev-vdW-DF2": 0.0, "r²SCAN+rVV10": 0.0, "optB88-vdW": 0.0, "RPBE": 0.0}, {"member": "Rh(211)", "note": "In the model all sites are alike, and each fragment and top has the best place that was found, so on this face every site can act as the step's edge, and the terraces have no paths of their own. As the precursor lands, a ligand already lets go of much of its hold on the metal, so its binding includes that, and its first barriers aren't those of the whole molecule. Whether a search finds such a form is partly chance, and can make similar precursors' binding differ by over 2 eV. The precursor's carbon has no sink in the model's main runs, so any that stays shuts the face, and limits the growth by assumption. A lack of deposition by the precursor alone, or a window's upper end, is therefore no sign that it's stable. In the other limit, if its carbon can also become graphite with no barrier, which may be too easy, the precursor alone first goes on depositing at 275 °C in rev-vdW-DF2. Only bare C atoms and chains become graphite, so any other fragments can jam the face, and delay that by over 100 K. Near or below the simulated amounts of B* and C*, DFT's layers rebuild the face or react, so their saturation is unsure, and a real face may go on reacting.", "rev-vdW-DF2": 0.0, "r²SCAN+rVV10": 0.0, "optB88-vdW": 0.0, "RPBE": 0.0}], "agreement": {"margin": 25.0, "all methods but RPBE": {"on_each_member's_sign": {"agree": 0, "disagree": 0, "too_close_to_tell": 3}, "on_each_pair's_order": {"agree": 0, "disagree": 0, "too_close_to_tell": 3}}, "all methods": {"on_each_member's_sign": {"agree": 0, "disagree": 0, "too_close_to_tell": 3}, "on_each_pair's_order": {"agree": 0, "disagree": 0, "too_close_to_tell": 3}}, "r²SCAN+rVV10 against rev-vdW-DF2": {"on_each_member's_sign": {"agree": 0, "disagree": 0, "too_close_to_tell": 3}, "on_each_pair's_order": {"agree": 0, "disagree": 0, "too_close_to_tell": 3}, "mean_difference": 0.0, "mean_absolute_difference_as_percent_of_the_mean_size": null, "mean_absolute_difference_in_changes_between_members_as_percent_of_their_mean_size": null}, "optB88-vdW against rev-vdW-DF2": {"on_each_member's_sign": {"agree": 0, "disagree": 0, "too_close_to_tell": 3}, "on_each_pair's_order": {"agree": 0, "disagree": 0, "too_close_to_tell": 3}, "mean_difference": 0.0, "mean_absolute_difference_as_percent_of_the_mean_size": null, "mean_absolute_difference_in_changes_between_members_as_percent_of_their_mean_size": null}, "RPBE against rev-vdW-DF2": {"on_each_member's_sign": {"agree": 0, "disagree": 0, "too_close_to_tell": 3}, "on_each_pair's_order": {"agree": 0, "disagree": 0, "too_close_to_tell": 3}, "mean_difference": 0.0, "mean_absolute_difference_as_percent_of_the_mean_size": null, "mean_absolute_difference_in_changes_between_members_as_percent_of_their_mean_size": null}}}]}